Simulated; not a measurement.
{"formula": "CaRu2O6", "space_group": "Pnma", "property": "Bader charges", "method": {"name": "r²SCAN, with Bader's analysis of the density", "program": "our DFT code", "known_error": "In our tests on over 100 crystals, our DFT code's and VASP's mean charges of an element differed by 0.01 e in the median, and by about 0.3 e at most, in perchlorates, where our DFT code's match a calculation with all the electrons."}, "notes": ["Sites are numbered by element in the order of the structure's list, and are given only where an element's atoms differ by 0.05 e or more.", "A Bader charge is not an oxidation state: in a salt it's usually smaller, and in an alloy it also counts how the atoms share the space.", "Our own script averages the atoms' charges, and gives any maximum of the density on a bond between two like atoms of a non-metal or metalloid to those atoms.", "The remaining notes are on the crystal's structure and ground state.", "r²SCAN can choose the wrong magnetic order, or give one to a crystal that really has none."], "caution": "The crystal's structure or ground state is in some doubt; see the notes after the results.", "structure": {"cell": {"a": 10.782, "b": 7.309, "c": 5.294}, "sites": [["Ca", "4c", 0.0456, 0.25, 0.0452], ["Ru", "8d", 0.1394, 0.501, 0.5589], ["O", "4c", 0.1446, 0.25, 0.4457], ["O", "4c", 0.3744, 0.25, 0.1733], ["O", "8d", 0.0231, 0.5418, 0.2742], ["O", "8d", 0.2177, 0.0627, 0.8676]], "relaxed_in": "r²SCAN", "starting_structure": "a guess, made by putting other elements into another crystal's structure, and relaxing or resizing it with learned potentials"}, "values": {"mean_charges_e": {"Ca": 1.64, "Ru": 2.15, "O": -0.99}, "charges_of_unlike_sites_e": {"O1": -0.98, "O2": -0.97, "O3": -1.05, "O4": -0.94}, "mean_basin_volumes_Å3": {"Ca": 11.3, "Ru": 9.9, "O": 12.2}}, "ground_state": {"method": "r²SCAN", "program": "our DFT code", "energy_above_hull_meV_per_atom": 0, "magnetic_order": "antiferromagnetic"}, "notes_on_the_results": {"notes": ["The remaining notes are on the crystal's structure and ground state.", "Without a U, the gap in r²SCAN of a compound with moments on an open d shell can be several times too narrow.", "The ground state leaves out spin–orbit coupling, which is strong on Ru, and can change or remove the moments, and with them the order and any gap."]}, "run_times": {"this_property": ["Our DFT code, r²SCAN single point with Bader charges (36 atoms, 96 k-points, spin-polarised): 1.7 min on 16 vCPUs (AMD EPYC)."]}}